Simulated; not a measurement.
{"formula": "LaAsS", "space_group": "Pnma", "property": "effective masses", "method": {"name": "r²SCAN without spin–orbit coupling or phonons, as the bare bands' conductivity masses, averaged over each edge's carriers at 300 K", "program": "The DFT code and BoltzTraP2 26.3.1", "known_error": "In our tests against HSE06 with spin–orbit coupling, r²SCAN's mean masses were 8% off for the electrons of 12 semiconductors and 13% off for the holes of nine, which were mostly too light."}, "notes": ["A carrier's mass is the harmonic mean over directions.", "The distance to the next band is the least at one k-point, among the states within 0.1 eV of the edge.", "Spin–orbit coupling splits a degenerate valence top, and can make the holes' density-of-states mass lighter.", "Coordinates of k are in the reciprocal axes of the conventional cell.", "The remaining notes are on the crystal's structure and ground state.", "A crystal with this formula and space group has been made, but this one began from another, predicted structure, and needn't have the same arrangement of atoms."], "caution": "Some of these results are doubtful; see the notes after them.", "values": {"electron_mass_mₑ": 0.28, "electron_masses_by_direction_mₑ": {"along a": 0.11, "along b": 0.61, "along c": 5.3}, "electron_density_of_states_mass_mₑ": 1.1, "effective_density_of_conduction_states_at_300_K_per_cm3": 2.8e+19, "conduction_bottom_at": "zone-boundary point k = (0.5, 0, 0)", "distance_to_the_next_conduction_band_eV": 0.0, "hole_mass_mₑ": 0.48, "hole_masses_by_direction_mₑ": {"along a": 0.21, "along b": 0.7, "along c": 16}, "hole_density_of_states_mass_mₑ": 1.3, "effective_density_of_valence_states_at_300_K_per_cm3": 3.7e+19, "valence_top_at": "zone-boundary point k = (0.5, 0, 0.5)", "distance_to_the_next_valence_band_eV": 0.0}, "structure": {"cell": {"a": 5.751, "b": 5.74, "c": 17.665}, "sites": [["La", "4c", 0.0099, 0.25, 0.1439], ["La", "4c", 0.4893, 0.25, 0.8501], ["As", "8d", 0.213, 0.0332, 0.5021], ["S", "4c", 0.0087, 0.25, 0.3123], ["S", "4c", 0.4926, 0.25, 0.6831]], "relaxed_in": "r²SCAN", "starting_structure": "a guess, made by putting other elements into another crystal's structure, and relaxing or resizing it with learned potentials"}, "ground_state": {"method": "r²SCAN", "program": "dft", "energy_above_hull_meV_per_atom": 0, "magnetic_order": "none"}, "notes_on_the_results": {"notes": ["Two bands meet at the conduction bottom, to within 5 meV.", "The valence band comes within 0.02 eV of its top at the zone-boundary point k = (0.5, 0, 0) too.", "Two bands meet at the valence top, to within 5 meV.", "HSE06 puts the conduction bottom at Γ, so the electrons' masses may differ from these.", "The remaining notes are on the crystal's structure and ground state.", "Learned potentials relaxed some other structures of this formula and put them higher, and DFT didn't calculate them, so one may still be lower.", "In r²SCAN, a gap as narrow as this crystal's is often half the real one, or less."]}, "run_times": {"this_property": ["r²SCAN single point with band energies, 6 runs (24 atoms, 36 k-points): from 18 s (bands at 27 k-points) to 2.2 min (bands at 320 k-points) on 16 vCPUs (AMD EPYC), summing to 7.5 min.", "BoltzTraP2, band interpolation and Boltzmann transport (24 atoms, 6 bands, 654 irreducible k-points): 10 s on 4 vCPUs (AMD EPYC).", "Together these used 2.0 vCPU-hours."]}}